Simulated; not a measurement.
{"property": "cleavage", "host": "HfS2", "host_structure": "1T", "plane": "(1 0 -1 0)", "series": ["The cleavage of 1T-HfS2", "The cleavage of 1T crystals on (1 0 -1 0)"], "definition": "The work of separation is the energy to part the crystal at a cut, per unit area, and so is the sum of the two new faces' energies. The rigid one moves the two sides apart with no atom relaxed, and the traction is its slope with the opening. The cut is the one with the lowest relaxed work that was found in the plane's own cell, and the lowest work also counts any wider cell that was searched. Griffith's toughness is the stress intensity at which a sharp mode-I crack on this plane releases the lowest work, by anisotropic elasticity in plane strain. It is given as a range over the directions of the crack's front. It leaves out lattice trapping and plastic flow, so a ductile metal's real toughness is far higher. The z axis is the plane's normal, so a slab's upper face is (1 0 -1 0).", "method": "r²SCAN+rVV10 in VASP 6.6.1 (a patched build), on 15 atoms that are 15.7 Å thick, in a cell of 3.63 × 5.87 Å, with about 12.5 Å of vacuum once they're apart. The learned potential PET-MAD ranked 4 cuts of the plane's own cell, and searched the lowest for other forms, in 38 relaxations from shakes and bursts of heat. It searched 3 doubled cells and the 2×2 one likewise, for reconstructions and stepped cuts, in 4024 more. r²SCAN+rVV10 then relaxed the starts that are listed, and every value and structure here is DFT's. No atom was added or removed, and a reconstruction of a longer period would be missed. Proposed forms in which a layer peels off were left out, since in a metastable crystal they begin another phase. So were clean faces on which the search's heat or hard shakes had put an atom on another element's site, or sunk one metal below another, which takes diffusion. The slab's middle, with 3 of its atoms, was held as in the crystal. The rest was relaxed on 24 k-points, and the energy is on 64 k-points, with Gaussian smearing of 0.1 eV and, where its faces differ, a dipole correction. A relaxation had that only if the slab has a gap and its two vacuum levels differ by over 1 eV. The closed cell has the same points in the plane, and its cut was opened by lengthening its third vector, with fewer points along that as it opens. All values are from plane waves to 600 eV and the PAW datasets Hf_sv_GW and S_h. Stresses were corrected for the basis's Pulay stress. Moments, parallel on each face, were tried on the atoms that lose bonds, in the rigid cut and in any low slab with a gap under 0.6 eV. A magnetic state is given if it's over 4 meV lower, so where moments are just setting in, a traction can be too high by a few per cent of the peak. rev-vdW-DF2 and optB88-vdW repeated the key energies, and the traction at r²SCAN+rVV10's peak, as single points on its structures, strained to their own lattices. The other functionals had the starting moments of r²SCAN+rVV10's magnetic states, and tried no others. Bader's charges are from critic2. Neighbours are listed out to 3.10 Å, or to 1.22 times the nearest one's distance if that is more, and gaps are those on the k-mesh. There is no spin–orbit coupling, zero-point motion or temperature.", "known_errors": "On the cases calculated so far, the main method missed its check against published measurements, most of them taken from abstracts or at second hand: Griffith's toughness was off by 31% (0.18 MPa√m) at the median of 37 measured planes of brittle crystals, and too low in 25, and the order was right in 92% of the pairs whose measurements differ by over 30%. The plane of lowest toughness was one that is seen to cleave most readily in 36 of 47 crystals. In a sample of planes, a finer k-mesh or a thicker slab moved the work by under 1%, but by 3% where a face reconstructs deeply. Single points in a second code, our DFT code, on the same structures gave most works within 2%, and all within about 4%. With dispersion a slab still attracts its images: twice the vacuum raised such functionals' works by up to 0.013 J/m², which is 3% of a layered crystal's. A harder search of the wider cells was then added wherever a wider form competes, except in metallic elements, but such a plane may have a still lower one. The traction is that of the cut of the lowest rigid work, and on the learned potential another cut's peak is over 10% lower in 4% of planes. ", "doubts": ["Some of these results are doubtful; see the notes after them."], "rigid_work_of_separation_J_per_m2": {"r2SCAN+rVV10": 2.34, "rev-vdW-DF2": 2.14, "optB88-vdW": 2.17}, "relaxed_work_of_separation_J_per_m2": {"r2SCAN+rVV10": 1.727, "rev-vdW-DF2": 1.629, "optB88-vdW": 1.628}, "relaxed_work_of_separation_in_a_wider_cell_J_per_m2": {"r2SCAN+rVV10": 1.562, "rev-vdW-DF2": 1.464, "optB88-vdW": 1.514}, "agreement_on_the_lowest_work": "The methods span 0.098 J/m², or 6% of their mean size.", "peak_traction_GPa": {"r2SCAN+rVV10": 16.2, "rev-vdW-DF2": 15.0, "optB88-vdW": 14.7}, "agreement_on_the_traction": "The methods span 1.5 GPa, or 10% of their mean size.", "opening_at_the_peak_r2SCAN+rVV10_ang": 0.53, "Griffith_toughness_r2SCAN+rVV10_MPa_sqrt_m": [0.334, 0.481], "stiffness_along_the_normal_r2SCAN+rVV10_GPa": 154, "cut": {"bonds_broken_in_the_cell": "2 Hf–S of 2.54 Å", "outermost_atoms": "1 S on both faces", "gap_between_its_atomic_planes_ang": 1.05, "bonds_broken_per_nm2": 9.4, "rigid_work_per_broken_bond_r2SCAN+rVV10_eV": 1.56}, "perfect_crystal_r2SCAN+rVV10": {"space_group": "P-3m1 (164)", "conventional_cell_to_which_the_indices_refer": {"a_ang": 3.628, "c_ang": 5.874, "gamma": 120.0}, "gap_eV": 1.32, "atoms": [{"element": "S", "neighbours_ang": "3 Hf at 2.540", "bader_charge_e": -1.09}, {"element": "Hf", "neighbours_ang": "6 S at 2.540", "bader_charge_e": 2.18}]}, "rigid_opening_r2SCAN+rVV10": {"columns": ["opening_ang", "energy_J_per_m2", "traction_GPa", "gap_eV"], "rows": ["0 | 0.0 | 0.0 | 1.32", "0.15 | 0.075 | 9.2 | 1.3", "0.3 | 0.254 | 14.1 | 1.27", "0.45 | 0.483 | 16.0 | 1.25", "0.53 | 0.612 | 16.2 | 1.25", "0.6 | 0.725 | 16.1 | 1.25", "0.8 | 1.033 | 14.5 | 1.28", "1.05 | 1.36 | 11.5 | 1.35", "1.4 | 1.69 | 7.52 | 1.35", "1.9 | 1.965 | 3.89 | 1.33", "2.6 | 2.149 | 1.72 | 1.34", "3.6 | 2.257 | 0.64 | 1.36", "apart | 2.345 | – | 1.38"]}, "starts_on_the_coarser_mesh_r2SCAN+rVV10": [{"start": "the rigid cut", "work_J_per_m2": 1.73, "ended": "as the one given"}, {"start": "a shake of the best", "work_J_per_m2": 1.73}, {"start": "the potential's lowest", "cells": 2, "cut": "another, which is stepped", "work_J_per_m2": 1.56, "ended": "as the one given"}, {"start": "the potential's lowest", "cells": 4, "work_J_per_m2": 1.64}, {"start": "a shake of the best", "cells": 2, "cut": "another, which is stepped", "work_J_per_m2": 1.56}], "relaxed_slab_r2SCAN+rVV10": {"slab_gap_eV": 1.43, "ionisation_energy_of_the_highest_filled_level_which_may_be_a_surface_state_eV": 6.81, "outermost_atoms_of_either_face": [{"element": "S", "depth_ang": 0.0, "moved_outwards_ang": 0.18, "moved_sideways_ang": 0.16, "neighbours_ang": "2 Hf at 2.424", "bader_charge_e": -1.04}, {"element": "Hf", "depth_ang": 1.29, "moved_outwards_ang": -0.07, "moved_sideways_ang": 0.32, "neighbours_ang": "3 S at 2.426, 2 S at 2.603", "bader_charge_e": 2.14}, {"element": "S", "depth_ang": 2.21, "moved_outwards_ang": 0.06, "moved_sideways_ang": 0.13, "neighbours_ang": "1 Hf at 2.496, 2 Hf at 2.603", "bader_charge_e": -1.12}], "structure": {"cell_ang": [[3.628, 0.0, 0.0], [0.0, 5.874, 0.0], [0.0, 0.0, 27.2]], "atoms_ang": ["S 0.000 -4.598 6.074", "Hf 1.814 0.323 7.369", "S 0.000 -1.304 8.286", "S 1.814 -4.332 9.473", "Hf 3.628 -0.024 10.429", "S 1.814 -1.434 11.474", "S 3.628 -4.437 12.534", "Hf 5.442 0.000 13.581", "S 3.628 -1.437 14.628", "S 5.442 -4.440 15.687", "Hf 7.256 0.024 16.733", "S 5.442 -1.542 17.689", "S 7.256 -4.570 18.876", "Hf 9.070 -0.323 19.793", "S 7.256 -1.276 21.088"]}}, "slab_in_the_wider_cell_r2SCAN+rVV10": {"cell": "3.63 × 11.75 Å", "sort": "a stepped cut, which shares the atoms otherwise between the sides", "slab_gap_eV": 1.61, "ionisation_energy_of_the_highest_filled_level_which_may_be_a_surface_state_eV": 7.05, "outermost_atoms_of_either_face": [{"element": "S", "depth_ang": 0.0, "neighbours_ang": "2 Hf at 2.406", "bader_charge_e": -0.99}, {"element": "Hf", "depth_ang": 1.58, "neighbours_ang": "2 S at 2.406, 2 S at 2.604, 1 S at 2.614, 1 S at 2.713", "bader_charge_e": 2.16}, {"element": "S", "depth_ang": 2.22, "neighbours_ang": "2 Hf at 2.565, 1 Hf at 2.614", "bader_charge_e": -1.08}, {"element": "S", "depth_ang": 2.45, "neighbours_ang": "2 Hf at 2.536, 1 Hf at 2.713", "bader_charge_e": -1.11}], "structure": {"cell_ang": [[3.628, 0.0, 0.0], [0.0, 11.747, 0.0], [0.0, 0.0, 28.2]], "atoms_ang": ["S -1.816 -6.351 7.685", "S -1.816 0.295 7.453", "Hf -1.816 2.828 6.809", "Hf -3.629 5.122 9.436", "S -3.629 2.932 5.231", "S -3.629 2.704 8.672", "S -3.629 -4.711 11.121", "S -3.629 1.422 11.545", "Hf -3.629 0.269 9.267", "Hf -5.443 5.873 12.533", "S -5.443 -1.231 10.291", "S -5.443 4.085 10.858", "S -5.443 -4.437 14.628", "S -5.443 1.437 14.628", "Hf -5.443 0.000 12.533", "Hf -7.257 5.873 15.675", "S -7.257 -1.437 13.581", "S -7.257 4.436 13.581", "S -7.257 -4.643 17.918", "S -7.257 1.788 17.351", "Hf -7.257 0.000 15.675", "Hf -9.071 5.604 18.942", "S -9.071 -1.163 17.087", "S -9.071 4.452 16.664", "S -9.071 -8.806 22.978", "S -9.071 3.169 19.536", "Hf -9.071 0.751 18.773", "Hf -10.885 3.045 21.400", "S -10.885 0.477 20.524", "S -10.885 5.578 20.755"]}}, "notes_on_the_results": {"doubts": ["The wider slab's relaxation reaches its held middle, whose bonds changed by up to 3.5% and whose forces reach 0.5 eV/Å. So a thicker slab may give a lower work."]}, "run_times": ["r²SCAN+rVV10 relaxation of the crystal, in VASP (3 atoms): 694 s on 16 vCPUs (Intel Xeon).", "a search of cuts and their faces on the learned potential PET-MAD (15 atoms): 65 s on 16 vCPUs (Intel Xeon).", "r²SCAN+rVV10 relaxation of a slab, in VASP, 3 runs (15 to 30 atoms): 1,289 to 1,875 s each on 16 vCPUs (AMD EPYC).", "r²SCAN+rVV10 relaxation of a slab, from a shake, in VASP, 2 runs (15 to 30 atoms): 1,756 to 2,158 s each on 16 vCPUs (AMD EPYC).", "r²SCAN+rVV10 single point of the closed cell, in VASP (15 atoms): 236 s on 16 vCPUs (AMD EPYC).", "r²SCAN+rVV10 single point of a slab, in VASP, 4 runs (15 to 30 atoms): 513 to 2,068 s each on 16 vCPUs (AMD EPYC).", "r²SCAN+rVV10 single point of a partly opened cut, in VASP, 11 runs (15 atoms): 305 to 968 s each on 16 vCPUs (AMD EPYC, Intel Xeon).", "rev-vdW-DF2 relaxation of the crystal, in VASP (3 atoms): 163 s on 16 vCPUs (AMD EPYC).", "rev-vdW-DF2 single point of the closed cell, in VASP (15 atoms): 160 s on 16 vCPUs (AMD EPYC).", "rev-vdW-DF2 single point of a slab, in VASP, 4 runs (15 to 30 atoms): 243 to 947 s each on 16 vCPUs (AMD EPYC, Intel Xeon).", "rev-vdW-DF2 single point of a partly opened cut, in VASP (15 atoms): 484 s on 16 vCPUs (AMD EPYC).", "optB88-vdW relaxation of the crystal, in VASP (3 atoms): 194 s on 16 vCPUs (AMD EPYC).", "optB88-vdW single point of the closed cell, in VASP (15 atoms): 332 s on 16 vCPUs (AMD EPYC).", "optB88-vdW single point of a slab, in VASP, 4 runs (15 to 30 atoms): 339 to 1,341 s each on 16 vCPUs (AMD EPYC, Intel Xeon).", "optB88-vdW single point of a partly opened cut, in VASP (15 atoms): 382 s on 16 vCPUs (Intel Xeon).", "a search of faces in a wider cell on the learned potential PET-MAD, 8 runs (30 to 60 atoms): 483 to 3,994 s each on 16 vCPUs (AMD EPYC, Intel Xeon).", "r²SCAN+rVV10 relaxation of a slab, in VASP, 2 runs (60 atoms): 3,663 to 4,028 s each on 32 vCPUs (AMD EPYC, Intel Xeon).", "r²SCAN+rVV10 phonons and stiffness of the unstrained crystal, in VASP (24 atoms): 2,181 s on 32 vCPUs (AMD EPYC)."]}